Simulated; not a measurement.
{"series": "Core-level shifts of the host's atoms around a guest on a site of Si next to an interstitial Cu in silicon", "what_changes": "the guest and the charge, and with them at times the shape or the kind of site", "about": "These values are gathered from the members' own records, and the series may have further members that aren't given here. A pair of members is compared in the methods that have both. The methods disagree on it if two put it in opposite orders, each by more than any stated margin, and it's otherwise too close to tell if one is within that margin. Signs are counted likewise. A percentage is null where the mean size is within the margin. Agreement between methods doesn't show that they're right.", "quantities": [{"quantity": "the Si 2p shift of the defect's own Si, or else of the one whose bonds it changes most, or if our count of bonds finds none, of the one within 5.5 Å that has the largest initial-state shift, against its own site in the perfect crystal (or, if it's on none, the mean of the sites), in eV", "methods_and_checks": ["Each is a ΔSCF shift in VASP, with a whole core hole, on r²SCAN's structure in a cell of 216 sites, and is positive for a higher binding energy. A small v is a vacancy. This method missed its lab check: r²SCAN's shifts of hosts' atoms were a mean 56% off those measured for the same bonds at surfaces, at interfaces and in films, mostly too large at charged defects and too small at neutral ones, and its shifts of guests were 89% off. That of Si–H in silicon had the wrong sign, and no metal's line was checked. In our tests on a few gas molecules, the frozen core of this PAW file for Si made Si 2p shifts about 10% larger than all-electron ΔSCF's in PySCF with bonds to F or Cl, and about 20% with bonds to O. With one k-point, atoms that should be alike beside a deep defect in silicon can differ in their places and shifts, and the most shifted of them is the one given. "], "members": [{"member": "Al_Si–Cu_i(0)", "note": "The Si is on or near a site of its own, 2.5 Å from the nearest part of the defect, and has 3 Si at 2.35 to 2.37 Å, 1 Al at 2.47 Å and 1 Cu at 2.66 Å. Another Si's initial-state shift in r²SCAN is the other way, +0.19 eV against this one's -0.27.", "r²SCAN": -0.32, "HSE06": -0.33, "PBEsol": -0.28}, {"member": "B_Si–Cu_i(0)", "note": "The Si is on or near a site of its own, 2.2 Å from the nearest part of the defect, and has 1 B at 2.16 Å, 3 Si at 2.37 to 2.45 Å and 1 Cu at 2.48 Å.", "r²SCAN": 0.2, "HSE06": 0.2, "PBEsol": 0.2}, {"member": "Ga_Si–Cu_i(0)", "note": "The Si is on or near a site of its own, 2.4 Å from the nearest part of the defect, and has 3 Si at 2.35 to 2.37 Å, 1 Ga at 2.44 Å and 1 Cu at 2.69 Å. Another Si's initial-state shift in r²SCAN is the other way, +0.20 eV against this one's -0.16.", "r²SCAN": -0.23, "HSE06": -0.24, "PBEsol": -0.2}, {"member": "Ge_Si–Cu_i(+1)", "note": "The Si is on or near a site of its own, 2.4 Å from the nearest part of the defect, and has 3 Si at 2.35 to 2.39 Å, 1 Cu at 2.44 Å and 1 Ge at 2.44 Å.", "r²SCAN": 0.52, "HSE06": 0.52, "PBEsol": 0.48}, {"member": "In_Si–Cu_i(0)", "note": "The Si is on or near a site of its own, 2.4 Å from the nearest part of the defect, and has 3 Si at 2.33 to 2.36 Å, 1 Cu at 2.41 Å and 1 In at 2.60 Å. Another Si's initial-state shift in r²SCAN is the other way, +0.27 eV against this one's -0.20.", "r²SCAN": -0.29, "HSE06": -0.29, "PBEsol": -0.25}, {"member": "Sn_Si–Cu_i(+1)", "note": "The Si is on or near a site of its own, 2.5 Å from the nearest part of the defect, and has 3 Si at 2.34 to 2.37 Å, 1 Cu at 2.47 Å and 1 Sn at 2.59 Å.", "r²SCAN": 0.36, "HSE06": 0.37, "PBEsol": 0.34}, {"member": "Zn_Si–Cu_i(-1)", "note": "The Si is on or near a site of its own, 2.4 Å from the nearest part of the defect, and has 3 Si at 2.34 to 2.36 Å, 1 Zn at 2.43 Å and 1 Cu at 2.57 Å. With the hole the far atoms feel only part of the charge that they do of a hole in the perfect crystal (70% in PBEsol). So some charge may have fallen towards that hole, or another final state may lie close by, and this shift is less sure.", "r²SCAN": -0.75, "HSE06": -0.78, "PBEsol": -0.67}], "agreement": {"margin": 0.1, "all methods": {"on_each_member's_sign": {"agree": 7, "disagree": 0}, "on_each_pair's_order": {"agree": 18, "disagree": 0, "too_close_to_tell": 3}}, "HSE06 against r²SCAN": {"on_each_member's_sign": {"agree": 7, "disagree": 0}, "on_each_pair's_order": {"agree": 18, "disagree": 0, "too_close_to_tell": 3}, "mean_difference": -0.00571, "mean_absolute_difference_as_percent_of_the_mean_size": 2.2, "mean_absolute_difference_in_changes_between_members_as_percent_of_their_mean_size": 2.7}, "PBEsol against r²SCAN": {"on_each_member's_sign": {"agree": 7, "disagree": 0}, "on_each_pair's_order": {"agree": 18, "disagree": 0, "too_close_to_tell": 3}, "mean_difference": 0.0186, "mean_absolute_difference_as_percent_of_the_mean_size": 9.4, "mean_absolute_difference_in_changes_between_members_as_percent_of_their_mean_size": 9.2}}}]}